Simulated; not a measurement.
{"series": "Selective deposition: SiH(NMe₂)₃ [tris(dimethylamino)silane] on a layer of aniline on each surface", "what_changes": "the surface", "about": "These values are gathered from the members' own records, and the series may have further members that aren't given here. A pair of members is compared in the methods that have both. The methods disagree on it if two put it in opposite orders, each by more than any stated margin, and it's otherwise too close to tell if one is within that margin. Signs are counted likewise. A percentage is null where the mean size is within the margin. Agreement between methods doesn't show that they're right.", "quantities": [{"quantity": "the whole precursor's adsorption energy on the full layer, in eV", "methods_and_checks": ["Plane-wave PAW DFT on slabs in the DFT code. Learned potentials proposed the structures, r²SCAN+rVV10 converged them, and any other method is a single point on those. Energies have no zero-point terms. Each member has the fastest of its searched reactions, by transition-state theory at 250 °C and 10 Pa, so the sort can change along the series. A product can fall back until its by-product leaves, or until a further step uses it up, which is assumed to take a second. An H atom that splits off an arriving molecule on a metal is assumed not to return. The layer is one packing in a small periodic cell, on an ideal slab, and a missing molecule repeats in every cell. A real layer has a range of gaps, and boundaries and dirt, and can spread aside to make room. A co-reactant can also change it, as by hydrolysing a silane's remaining ligands. So these numbers don't say whether a real film grows. No barrier in a layer has been checked against a measurement. Forty cases on layers were searched again, from another seed and with twice the effort. In r²SCAN+rVV10, 76 bound states moved by 0.06 eV on average (5% of the binding), and three were lower by 0.2 to 0.9 eV. 126 reactions' tops moved by 0.15 eV (13% of their mean distance from the gas's level): 12 were lower by 0.2 to 1.3 eV, and 14 higher by 0.2 to 1.0. So the fastest rate at 250 °C moved over a hundredfold on 17 of 75 faces. Both searches share their potentials and their rules for sites, and can miss the same path. These are calculated steps on ideal slabs, and no forecast of whether or where a film grows, even where the methods agree. A rule that we built on such steps called 22 of 50 published cases of selective deposition rightly (44%), where always saying “no selectivity” gets 25."], "members": [{"member": "bare Ru(0001)", "r²SCAN+rVV10": -0.98, "rev-vdW-DF2": -0.79, "optB88-vdW": -1.05}, {"member": "bare W(110)", "r²SCAN+rVV10": -0.84, "rev-vdW-DF2": -0.73, "optB88-vdW": -0.99}]}, {"quantity": "the energy of the fastest reaction's top on the full layer, from the reactants, in eV"}, {"quantity": "the whole precursor's adsorption energy on the layer with one molecule missing, in eV", "methods_and_checks": ["Plane-wave PAW DFT on slabs in the DFT code. Learned potentials proposed the structures, r²SCAN+rVV10 converged them, and any other method is a single point on those. Energies have no zero-point terms. Each member has the fastest of its searched reactions, by transition-state theory at 250 °C and 10 Pa, so the sort can change along the series. A product can fall back until its by-product leaves, or until a further step uses it up, which is assumed to take a second. An H atom that splits off an arriving molecule on a metal is assumed not to return. The layer is one packing in a small periodic cell, on an ideal slab, and a missing molecule repeats in every cell. A real layer has a range of gaps, and boundaries and dirt, and can spread aside to make room. A co-reactant can also change it, as by hydrolysing a silane's remaining ligands. So these numbers don't say whether a real film grows. No barrier in a layer has been checked against a measurement. Forty cases on layers were searched again, from another seed and with twice the effort. In r²SCAN+rVV10, 76 bound states moved by 0.06 eV on average (5% of the binding), and three were lower by 0.2 to 0.9 eV. 126 reactions' tops moved by 0.15 eV (13% of their mean distance from the gas's level): 12 were lower by 0.2 to 1.3 eV, and 14 higher by 0.2 to 1.0. So the fastest rate at 250 °C moved over a hundredfold on 17 of 75 faces. Both searches share their potentials and their rules for sites, and can miss the same path. These are calculated steps on ideal slabs, and no forecast of whether or where a film grows, even where the methods agree. A rule that we built on such steps called 22 of 50 published cases of selective deposition rightly (44%), where always saying “no selectivity” gets 25."], "members": [{"member": "bare Ru(0001)", "r²SCAN+rVV10": -1.41, "rev-vdW-DF2": -1.09, "optB88-vdW": -1.29}, {"member": "bare W(110)", "r²SCAN+rVV10": -1.11, "rev-vdW-DF2": -0.93, "optB88-vdW": -1.18}]}, {"quantity": "the energy of the fastest reaction's top on the layer with one molecule missing, from the reactants, in eV"}]}